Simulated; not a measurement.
{"property": "segregation of a dopant, solute or vacancy to a planar fault", "host": "ZnTe", "host_structure": "zinc-blende", "fault": "coherent twin boundary on (1 1 1)", "guest": "Cd on a site of Zn, neutral", "series": ["Guests on sites of Zn at the coherent twin boundary on (1 1 1) in zinc-blende ZnTe"], "definition": "A segregation energy is that of the cell with the guest at a site, less that with it at the reference, 8.4 Å from the fault's middle. A negative one means that the fault binds the guest. The twin is a rotated one, which keeps the crystal's polarity. The record is for this charge alone, which needn't be the stable one.", "method": "r²SCAN, with plane waves and PAW, in a fixed periodic cell of 240 sites, in which the faults lie 18 Å apart and the guest 15.0 Å from its images. The learned potential PET-MAD, which knows no charge, relaxed 20 starts, with the guest or its neighbours pushed off each site. r²SCAN relaxed every atom, from each ideal site, shaken and without symmetry. The plane waves faded out smoothly about a cutoff of 390 eV, with Gaussian smearing of 0.01 eV, and energies are taken to zero width. The k-mesh was 2×2×1, shifted off Γ. The DFT code's search for lower electronic states ran on each final structure, and included magnetic ones. HSE06 and PBEsol repeated the main sites as single points on r²SCAN's structures, at 300 and 300 eV. The structures were scaled by 0.992 for PBEsol, which brings the pure host to that functional's own volume. There is no spin–orbit coupling, and no vibration or temperature. Neighbours are listed out to 3.23 Å, or to 1.22 times the nearest one's distance if that is more.", "known_errors": "No segregation energy has been checked against a measurement. Wider or longer cells moved ten guests' energies by 0.003 eV (3%) on average, and at most by 0.019. A search with about three times the starts, and harder shakes, changed one of 32 cases drawn at random by over 0.01 eV: an interstitial H, by 0.08. None of those guests had a lone pair.", "segregation_energy_on_the_site_nearest_the_fault's_middle_eV": {"r2SCAN": -0.015, "HSE06": -0.012, "PBEsol": -0.013}, "agreement": "The methods agree on the sign. They span 0.003, or 22% of their mean size.", "sites": [{"height_ang": -1.33, "segregation_energy_eV": {"r2SCAN": -0.015, "HSE06": -0.012, "PBEsol": -0.013}, "r2SCAN": {"without_the_guest": {"stacking": "hexagonal", "neighbours_ang": "3 Te at 2.649, 1 Te at 2.657", "bader_charge_e": 0.61}, "neighbours_ang": "3 Te at 2.796, 1 Te at 2.801", "move_off_the_site_ang": 0.01, "bader_charge_e": 0.59, "gap_on_a_mesh_that_misses_the_band_edges_eV": 2.42}}, {"height_ang": 2.22, "segregation_energy_eV": {"r2SCAN": -0.008, "HSE06": -0.006, "PBEsol": -0.006}, "r2SCAN": {"without_the_guest": {"stacking": "cubic", "neighbours_ang": "4 Te at 2.648", "bader_charge_e": 0.61}, "neighbours_ang": "4 Te at 2.796", "move_off_the_site_ang": 0.0, "bader_charge_e": 0.59, "gap_on_a_mesh_that_misses_the_band_edges_eV": 2.42}}, {"height_ang": -4.86, "segregation_energy_eV": {"r2SCAN": 0.001}, "r2SCAN": {"without_the_guest": {"stacking": "cubic", "neighbours_ang": "4 Te at 2.648", "bader_charge_e": 0.61}, "neighbours_ang": "4 Te at 2.793", "move_off_the_site_ang": 0.0, "bader_charge_e": 0.59, "gap_on_a_mesh_that_misses_the_band_edges_eV": 2.42}}, {"height_ang": 5.74, "segregation_energy_eV": {"r2SCAN": 0.0}, "r2SCAN": {"without_the_guest": {"stacking": "cubic", "neighbours_ang": "4 Te at 2.648", "bader_charge_e": 0.61}, "neighbours_ang": "4 Te at 2.794", "move_off_the_site_ang": 0.0, "bader_charge_e": 0.58, "gap_on_a_mesh_that_misses_the_band_edges_eV": 2.42}}, {"height_ang": -8.39, "role": "the reference", "stands_at_eV": 0.0, "r2SCAN": {"without_the_guest": {"stacking": "cubic", "neighbours_ang": "4 Te at 2.648", "bader_charge_e": 0.61}, "neighbours_ang": "4 Te at 2.794", "move_off_the_site_ang": 0.0, "bader_charge_e": 0.58, "gap_on_a_mesh_that_misses_the_band_edges_eV": 2.42}}], "change_in_the_fault's_energy_for_each_percent_of_those_sites_mJ_per_m2": {"about": "It's an estimate for dilute guests spread at random, with no segregation. One part sums the energies on the 3 atomic planes of Zn nearest the fault, and is uncertain by about 0.1, from the reference alone. The other is from the fault's own stress, as each per cent changes the lattice by +0.072%, taken as alike along all axes.", "r2SCAN": -0.1, "its_parts": {"from_the_sites": -0.2, "from_the_lattice": 0.1}}, "relaxation_volume_at_the_reference_from_the_cell's_pressure_r2SCAN_ang3": 12.3, "clean_fault_r2SCAN": {"energy_mJ_per_m2": 10.8, "expansion_along_the_normal_ang": 0.017, "volume_for_each_site_ang3": 28.6}, "perfect_crystal_r2SCAN": {"space_group": "F-43m (216)", "unstrained_cell_to_which_the_indices_refer": {"a_ang": 6.114, "b_ang": 6.114, "c_ang": 6.114, "alpha": 90.0, "beta": 90.0, "gamma": 90.0}, "bulk_modulus_at_fixed_shape_and_sites_GPa": 50, "unstrained_gap_eV": 1.8}, "structures_r2SCAN": {"about": "The atoms are those nearest the guest, in Å from it, with z along the fault's normal.", "cell_ang": [[12.97, -7.488, 0.0], [0.0, 14.977, 0.0], [0.0, 0.0, 35.335]], "at_a_height_of_-1.33_ang": ["Cd 0.000 0.000 0.000", "Te 2.279 1.316 -0.946", "Te 0.000 -2.631 -0.946", "Te -2.279 1.316 -0.946", "Te 0.000 0.000 2.801", "Zn 4.363 0.004 -0.006", "Zn 2.178 -3.781 -0.006", "Zn 2.185 3.777 -0.005", "Zn -2.178 -3.781 -0.005", "Zn -4.364 0.004 -0.006", "Zn -2.185 3.777 -0.005", "Zn 2.184 1.261 3.575", "Zn 0.000 -2.522 3.575", "Zn -2.185 1.261 3.575", "Zn 2.182 1.260 -3.581", "Zn 0.000 -2.520 -3.581", "Zn -2.183 1.260 -3.580"], "at_the_reference": ["Cd 0.000 0.000 0.000", "Te 2.279 1.316 -0.937", "Te 0.000 -2.632 -0.937", "Te -2.280 1.316 -0.937", "Te 0.000 0.000 2.795", "Zn 2.182 3.778 -0.001", "Zn 4.363 0.001 -0.002", "Zn -2.181 -3.779 -0.001", "Zn 2.180 -3.779 -0.002", "Zn -4.363 0.001 -0.002", "Zn -2.183 3.778 -0.002", "Zn -2.184 -1.261 3.566", "Zn 2.184 -1.261 3.565", "Zn 0.000 2.522 3.566", "Zn 2.183 1.261 -3.573", "Zn 0.000 -2.521 -3.572", "Zn -2.183 1.261 -3.572"]}, "run_times": ["r²SCAN relaxation of the perfect crystal, in the DFT code (2 atoms): 9 s on 8 vCPUs (AMD EPYC).", "r²SCAN relaxation of a fault, with single points of it and of the perfect crystal, in the DFT code (20 atoms): 104 s on 16 vCPUs (Intel Xeon).", "a search of a guest's sites and forms on the learned potential PET-MAD (240 atoms): 108 s on 16 vCPUs (Intel Xeon).", "r²SCAN runs of the wide cell without a guest, in the DFT code, 2 runs (240 atoms): 182 to 395 s each on 16 vCPUs (AMD EPYC, Intel Xeon).", "r²SCAN relaxation and single point of a guest at one site, in the DFT code, 4 runs (240 atoms): 596 to 1,110 s each on 16 vCPUs (AMD EPYC).", "r²SCAN relaxation and single point of a guest at one site, in the DFT code (240 atoms): 557 s on 32 vCPUs (AMD EPYC).", "HSE06 single points on r²SCAN's structures, in the DFT code (240 atoms): 116 s on one H100.", "PBEsol search for the perfect crystal's volume, in the DFT code (2 atoms): 5 s on 8 vCPUs (AMD EPYC).", "PBEsol single points on r²SCAN's structures, in the DFT code, 3 runs (240 atoms): 277 to 313 s each on 16 vCPUs (AMD EPYC, Intel Xeon)."]}